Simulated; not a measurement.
{"property": "nucleation of a metal on a surface: a small cluster, flat against heaped", "metal": "Nb", "atoms": 4, "substrate": "bare TiN(111), ending in Ti", "series": ["Nb clusters on bare TiN(111), ending in Ti, by the number of atoms", "Clusters of 4 atoms on bare TiN(111), ending in Ti, by the metal", "Clusters of 4 Nb atoms, by the substrate"], "slab": "The slab was cut from the bulk crystal, with 7 atomic layers, of which 4 are Ti. The lowest 3 are held at the bulk's places. A held layer of O covers its back. Its cell has 96 atoms. This slab's lowest state is magnetic in r²SCAN+rVV10, and more weakly so in RPBE, which wasn't checked against a measurement.", "method": "Plane-wave PAW DFT, with a dipole correction, a 3×3 k-mesh and 0.15 eV of Gaussian smearing, from which the energies are extrapolated to none. PBEsol (cutoff 510 eV) chose the structures. r²SCAN+rVV10 (570 eV) and RPBE (510 eV) relaxed those again wherever they give a value, with no wider search. All are on r²SCAN+rVV10's lattice. In the DFT code each final energy had a search for lower electronic states with collinear spins, which doesn't try every magnetic order. There is no spin–orbit, zero-point or thermal term, and no vibrations were calculated. The free atom is in each method's lowest state, which needn't be the real atom's.", "search": "The learned potentials PET-MAD-S v1.6.0 and PET-OMat-S v1.0.0 (with D3) and a third one relaxed 450 random, grown and altered starts, and any that split or came within 4.3 Å of its periodic image was dropped. PBEsol at 450 eV on a 2×2 k-mesh shifted off Γ began to relax 16 of their low structures, and went on with 6, of which 3 had the full settings. A potential also chose some of the relaxations' steps, but every structure here ends on DFT's own forces (at most 0.06 eV/Å, or 0.08 in the other relaxed methods).", "definitions": "A cluster is heaped if an atom sits on top of others, or stands over 1.2 Å above one and clearly further from the slab, so an upright one counts. Any other is called flat, and can be tilted, puckered or even three-dimensional. Either may be a saddle. One under which a bond of the slab has parted counts apart, as reacted. Reactions, alloying and defects weren't searched for. But for their difference, the energies are of the lower of flat and heaped, and a positive binding is a gain.", "known_errors": "This method missed our own marks against measurements. In r²SCAN+rVV10, dimers' binding on metals had a median error of 47% (0.09 eV; always guessing the measured median gives 34%), too strong in 6 of 14, with the right sign in 10 of 11 changes over 0.1 eV. Lone atoms' binding, nearly all on metals, had a median error of 26% (0.53 eV; always guessing the measured median gives 15%), too strong in 21 of 26, with the right sign in 48 of 62 changes over 0.1 eV. Whether the flat cluster of six is the lower gave the observed wetting in 50 of 59 pairs, and wrongly said 'wets' in 9 and 'does not wet' in 0, while guessing that metals alone are wetted gets 50. No nitride, silica or passivated face was among these. A search of twice the effort from another seed, on 25 random pairs of this sort, ended over 0.1 eV lower for 8 of 129 structures and as much higher for 1 (by at most 1.2 eV, or 11% of that one's binding against free atoms). It found 6 forms that the first hadn't, and missed 3. With a denser mesh (and a metal one layer thicker) or a wider sheet, the binding per atom of 12 clusters of four against free atoms moved by at most 0.09 eV (2%). Heaped less flat moved by at most 0.11 eV (10% of its mean size), but for one case whose new search missed the lowest heap, by 2.0 eV.", "doubts": ["Some of these results are doubtful; see the notes after them."], "energies_eV": {"heaped less flat, for the whole cluster (positive if flat is lower)": {"PBEsol": 1.43, "r²SCAN+rVV10": 1.46, "RPBE": 1.36}, "binding per atom, against lone adatoms": {"PBEsol": 1.02, "r²SCAN+rVV10": 0.57, "RPBE": 0.75}, "binding of the last atom, against a lone adatom": {"PBEsol": 1.49, "r²SCAN+rVV10": 0.97, "RPBE": 1.12}, "energy per atom over the bulk metal": {"PBEsol": 0.78, "r²SCAN+rVV10": 0.79, "RPBE": 0.62}, "binding per atom, against free atoms": {"PBEsol": 6.93, "r²SCAN+rVV10": 5.97, "RPBE": 5.76}, "binding against two clusters, of 2 and 2 atoms": {"PBEsol": 0.88, "r²SCAN+rVV10": 0.79, "RPBE": 0.72}}, "agreement_on_the_sign": {"heaped less flat, for the whole cluster (positive if flat is lower)": "all 3 methods agree", "binding per atom, against lone adatoms": "all 3 methods agree"}, "structures_in_PBEsol": {"surface_cell_ang": [[10.35, 0.0], [-5.17, 8.96]], "flat": {"shape": "planar", "raised_atoms": 0, "distances_between_neighbours_ang": [2.44, 2.46, 2.6, 2.62, 2.86], "each_atom's_nearest_in_the_slab_ang": ["Ti 2.82, Ti 2.87, Ti 2.89", "Ti 2.67, Ti 2.68", "Ti 2.82, Ti 2.86, Ti 2.95", "Ti 2.63, Ti 2.76, Ti 2.85"], "heights_over_the_clean_slab's_highest_atom_but_H_ang": [2.31, 2.2, 2.32, 2.15], "largest_move_of_a_slab_atom_but_H_ang": 0.1, "bader_charge_e": -1.58, "atoms'_Hirshfeld_moments_muB": [0.0, 0.0, 0.0, 0.0], "moment_of_the_cell_muB": 0.0, "work_function_eV": 3.42, "binding_within_the_cluster_lifted_off_and_frozen_eV": 14.42, "binding_of_that_frozen_cluster_to_the_slab_eV": 13.29, "distance_to_its_periodic_image_ang": 6.2, "atoms_from_its_middle_ang": ["Nb -0.10 -1.43 0.06", "Nb -2.03 0.05 -0.05", "Nb 0.00 1.43 0.07", "Nb 2.13 -0.05 -0.09"], "nearest_slab_atoms_ang": ["Ti 0.68 0.04 -2.28", "Ti -1.80 1.52 -2.26", "Ti -1.80 -1.43 -2.27", "Ti 3.27 -1.40 -2.21", "Ti 0.75 -2.87 -2.21", "Ti 3.27 1.49 -2.20", "Ti 0.75 2.97 -2.22", "Ti -4.42 0.05 -2.22"]}, "heaped": {"shape": "three-dimensional", "raised_atoms": 1, "distances_between_neighbours_ang": [2.35, 2.36, 2.36, 2.97, 2.97, 2.97], "each_atom's_nearest_in_the_slab_ang": ["Ti 2.72, Ti 2.74, Ti 2.74", "Ti 2.73, Ti 2.74, Ti 2.75", "Ti 2.73, Ti 2.74, Ti 2.74", "Ti 4.13"], "heights_over_the_clean_slab's_highest_atom_but_H_ang": [2.14, 2.14, 2.14, 3.76], "largest_move_of_a_slab_atom_but_H_ang": 0.08, "bader_charge_e": -1.02, "atoms'_Hirshfeld_moments_muB": [0.0, 0.0, 0.0, 0.0], "moment_of_the_cell_muB": 0.0, "work_function_eV": 3.82, "binding_within_the_cluster_lifted_off_and_frozen_eV": 13.85, "binding_of_that_frozen_cluster_to_the_slab_eV": 12.42, "distance_to_its_periodic_image_ang": 7.9, "atoms_from_its_middle_ang": ["Nb 0.86 -1.49 -0.40", "Nb -1.72 0.00 -0.40", "Nb 0.86 1.49 -0.40", "Nb 0.00 0.00 1.21"], "nearest_slab_atoms_ang": ["Ti 1.70 -2.93 -2.55", "Ti -3.39 0.00 -2.55", "Ti 1.70 2.94 -2.55", "Ti 1.69 0.00 -2.55", "Ti -0.85 -1.46 -2.55", "Ti -0.85 1.47 -2.55"]}}, "lone_adatom": {"binding_against_the_free_atom_eV": {"PBEsol": 5.91, "r²SCAN+rVV10": 5.4, "RPBE": 5.01}, "in_PBEsol": {"each_atom's_nearest_in_the_slab_ang": ["Ti 2.60, Ti 2.61, Ti 2.62"], "heights_over_the_clean_slab's_highest_atom_but_H_ang": [2.0], "largest_move_of_a_slab_atom_but_H_ang": 0.07, "bader_charge_e": -0.49, "atoms'_Hirshfeld_moments_muB": [1.7], "moment_of_the_cell_muB": -2.1, "work_function_eV": 4.08}}, "free_atom's_unpaired_electrons": {"PBEsol": 5.0, "r²SCAN+rVV10": 5.0, "RPBE": 5.0}, "bulk_metal_cohesive_energy_eV": {"PBEsol": 7.7, "r²SCAN+rVV10": 6.76, "RPBE": 6.39}, "clean_slab_in_PBEsol": {"work_function_eV": 4.6}, "other_runs": "Those of the lone adatom, the clean slab and the other references are in this pair's record of two atoms, and each smaller cluster's in its own.", "notes_on_the_results": {"doubts": ["Under the lone adatom, the slab's own moment changed by -3 μB in PBEsol.", "Under the flat cluster of 3, the slab's own moment changed by -7 μB in PBEsol.", "Under the flat cluster, the slab's own moment changed by -7 μB in PBEsol.", "Under the heaped cluster, the slab's own moment changed by -7 μB in PBEsol.", "The program questioned the state or energy of the lone adatom in r²SCAN+rVV10 (unconfirmed_state), the lone adatom in RPBE (unconfirmed_state), the flat cluster of 3 in RPBE (unconfirmed_state) and the free atom in PBEsol (fractionally_occupied_shell).", "The clean slab is magnetic in PBEsol, r²SCAN+rVV10 and RPBE, which may be an artefact, and the energies there include whatever of that magnetism the metal quenches."]}, "run_times": ["relaxations with a learned potential, and not DFT, 5 runs (100 atoms): 1 to 18 s each on one shared H100.", "search for a cluster's structures on the learned potential PET-MAD-S v1.6.0 (100 atoms): 336 s on 8 vCPUs (Intel Xeon).", "search for a cluster's structures on the learned potential PET-OMat-S v1.0.0 (100 atoms): 560 s on 8 vCPUs (AMD EPYC).", "PBEsol points of a first look at a cluster, in the DFT code, 9 runs (100 atoms): 85 to 321 s each on 16 vCPUs (AMD EPYC, AMD EPYC 9755, Intel Xeon).", "PBEsol points of a first look at a cluster (first steps chosen on PET-MAD-S v1.6.0, corrected to them), in the DFT code, 5 runs (100 atoms): 102 to 159 s each on 16 vCPUs (AMD EPYC, Intel Xeon, Intel Xeon 6975P-C).", "PBEsol points of a first look at a cluster (first steps chosen on PET-OMat-S v1.0.0, corrected to them), in the DFT code, 2 runs (100 atoms): 132 to 198 s each on 16 vCPUs (AMD EPYC 9755, Intel Xeon).", "PBEsol points that relax a cluster (first steps chosen on PET-OMat-S v1.0.0, corrected to them), in the DFT code (100 atoms): 137 s on 16 vCPUs (AMD EPYC).", "PBEsol points that relax a cluster (first steps chosen on PET-MAD-S v1.6.0, corrected to them), in the DFT code (100 atoms): 142 s on 16 vCPUs (AMD EPYC).", "PBEsol points that relax a cluster, in the DFT code, 2 runs (100 atoms): 181 to 192 s each on 16 vCPUs (AMD EPYC).", "PBEsol points that relax a cluster, with the search for lower states (first steps chosen on PET-MAD-S v1.6.0, corrected to them), in the DFT code, 2 runs (100 atoms): 446 to 889 s each on 32 vCPUs (AMD EPYC, Intel Xeon).", "PBEsol points that relax a cluster, with the search for lower states (first steps chosen on PET-OMat-S v1.0.0, corrected to them), in the DFT code (100 atoms): 1,432 s on 32 vCPUs (Intel Xeon).", "r²SCAN+rVV10 points that relax a cluster, with the search for lower states (first steps chosen on PET-MAD-S v1.6.0, corrected to them), in the DFT code, 2 runs (100 atoms): 1,189 to 2,592 s each on 32 vCPUs (AMD EPYC, Intel Xeon).", "RPBE points that relax a cluster, with the search for lower states (first steps chosen on PET-MAD-S v1.6.0, corrected to them), in the DFT code, 2 runs (100 atoms): 487 to 1,062 s each on 32 vCPUs (AMD EPYC, Intel Xeon).", "PBEsol single points of a cluster lifted off its slab, with the search for lower states, in the DFT code, 2 runs (4 atoms): 43 to 125 s each on 8 vCPUs (AMD EPYC 9755)."]}